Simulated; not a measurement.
{"what": "One F atom of 25 eV hits bare Si(100), with buckled dimers (p(2×2)), along the normal, as an ion from a plasma would", "aimed_at": "a point 0.1 Å from the highest Si atom", "series": "Other records change one of the energy, the projectile, the angle, the aim and the surface.", "method": "Born–Oppenheimer dynamics on r²SCAN forces from plane-wave PAW DFT in VASP, at a cutoff of 400 eV, with the PAW files Si_GW, H_GW and F_GW_new, the Γ point, Gaussian smearing of 0.08 eV and no dipole correction. Our script moved the atoms by velocity Verlet, with a varying time step. The slab was relaxed in r²SCAN, to forces of 0.04 eV/Å, and starts at rest, with no thermal or zero-point motion. The F arrives as a neutral atom with 25 eV far from the surface, and stands for an ion that has been neutralised on its way in. It starts spin-polarised, and the total spin is free to change. The atoms at the slab's back are on weak springs, with friction and a mass of at least 16 daltons, so that they take up the shock as a deep solid would. Atoms over 6.1 Å to the side of the first contact have a weaker friction, which takes up what would have spread sideways, unless the projectile has touched them or they're off their sites. Spin-polarised states are tried as atoms come loose. They're also tried every 70 steps while a bond is broken. If a trial's state is lower, and the atom or group that gains the moment is loose, that gets the difference back as motion, having been pulled back by too high a state. Otherwise the difference is lost. Whatever comes clear of the slab is taken out of the cell, and its energy is corrected for the rest of its way by calculating it and the slab apart. The run ends 60 fs after the last atom had 1 eV or was on its way out, or at a limit of time or steps. It goes on for up to 510 fs after the hardest collision while a halogen, or a projectile heavier than He, is driven in and most of the energy is potential, since it may then rebound. If a bond has changed, an atom other than H is over 2 Å from its place, or the slab has gained or lost an atom, it's then relaxed with its back held, which is a sudden quench. In the energy's account and the table of steps, what can't get away counts as it was when taken out.", "surface": "The slab was cut from the bulk crystal, with 7 atomic layers and an H-capped back. The lowest 2 layers and their H are held. The p(2×2) buckling stands in for the real face's closely related c(4×2). For this impact it was repeated sideways, to 2 times the area and thickened by 2.7 Å of its crystal. The cell is Si₁₄₄H₃₂, over 236 Å², and 11.9 Å thick. Here only 64 atoms count as its back, and the rest are free.", "known_errors": "This is one trajectory, and no yield or mean. The first collision changes smoothly with the aim and the energy, but what leaves and what damage stays can change wholly with a shift of a few tenths of an Å, as a real surface's vibrations would bring. The surface is undamaged, where one under a plasma is soon disordered. The electrons stay in their ground state, so an ion's neutralisation energy and any heating of the electrons are left out. The usual cells' sizes and frictions were tested with the learned potential NEP89 and a ZBL repulsion, on 780 impacts of Ar at 25 to 75 eV on 13 surfaces, against cells of about 800 to 1,500 atoms, which for the amorphous ones were wider but no deeper. The projectile's fate was the same in 97%, and the energy that it kept differed by a mean 0.4% of the impact's. Where either cell lost an atom off its top, both lost as many in about 70%. The counts of broken bonds differed by 28% of their mean. This sort of impact hasn't been checked against measurements.", "doubts": ["Some of these results are doubtful; see the notes after them."], "depths": "Depths count down from the host's top, which is the highest atom of its own elements in the slab at rest, outside any loose molecule, and are negative above that. Bonds are judged by distance.", "first_atoms_near_the_line_of_flight_in_r²SCAN": [{"atom": "Si", "depth_Å": 0.01, "off_the_line_by_Å": 0.1, "bonded_to": "3 Si", "its_shortest_bond_Å": 2.32}, {"atom": "Si", "depth_Å": 1.45, "off_the_line_by_Å": 1.82, "bonded_to": "4 Si", "its_shortest_bond_Å": 2.33}, {"atom": "Si", "depth_Å": 1.45, "off_the_line_by_Å": 1.99, "bonded_to": "4 Si", "its_shortest_bond_Å": 2.33}, {"atom": "Si", "depth_Å": 4.31, "off_the_line_by_Å": 1.22, "bonded_to": "4 Si", "its_shortest_bond_Å": 2.33}], "outcome_in_r²SCAN": "The F is reflected, but lacks 0.82 eV along the normal to get away, and so would fall back and probably bond, which wasn't followed. Nothing else leaves within 346 fs. Once relaxed, atoms of the slab that have moved by over 1 Å: 3 Si (the deepest began 5.5 Å beneath the host's top), of which 2 took a like atom's place. The furthest move is 4.43 Å. Bonds between its remaining atoms that are broken: 6 Si–Si. New ones: 13 Si–Si (2.30 to 2.72 Å).", "the_trajectory_in_r²SCAN": {"fs": 346, "steps": 188, "the_projectile's_greatest_depth_Å": -0.91, "its_closest_approaches_Å": {"Si": 1.03}, "falls_to_a_lower_electronic_state": ["0.02 eV at 148 fs"], "what_came_clear": [{"what": "F", "through": "the top", "clear_after_fs": 51, "lacks_along_the_normal_to_get_away_eV": 0.82, "kinetic_energy_sideways_eV": 0.28, "cost_of_the_rest_of_its_way_when_taken_out_eV": 1.2}], "greatest_kinetic_energy_of_one_of_the_slab's_atoms_eV": {"Si": {"in_the_trajectory": 27.45, "from_a_head-on_collision_of_two_free_atoms": 24.07}}, "where_the_energy_is_at_the_end_eV": {"the_motion_of_all_that_left": 0.66, "the_motion_of_all_that_stayed": 4.52, "potential_energy": 14.18, "taken_up_by_friction": 5.54, "lost_in_changes_of_electronic_state": 0.02, "lost_by_the_total's_error": 0.09}, "some_steps": {"columns": ["fs", "the projectile's depth, Å", "its kinetic energy, eV", "its nearest atom, Å", "the slab's kinetic energy, eV", "the potential energy, eV"], "rows": [[0.6, -3.31, 25.95, "Si 3.32", 0.0, -0.95], [4.4, -2.68, 26.68, "Si 2.69", 0.0, -1.67], [8.2, -2.05, 28.58, "Si 2.05", 0.02, -3.58], [11.8, -1.42, 29.01, "Si 1.41", 0.04, -4.09], [15.6, -0.94, 2.53, "Si 1.03", 9.74, 12.99], [21.2, -1.05, 1.61, "Si 1.87", 26.45, -3.08], [39.8, -1.59, 0.83, "Si 3.38", 15.92, 8.24], [80.1, null, null, null, 11.28, 12.94], [330.5, null, null, null, 5.9, 13.11]]}}, "the_hardest_collision": {"about": "The step with the greatest force on the projectile, before anything had left. Its potential energy counts from the slab at rest and the projectile far away, and is a single point in each method on r²SCAN's structures. ", "fs": 15.6, "depth_Å": -0.94, "nearest_atom": "Si", "distance_Å": 1.03, "the_projectile's_kinetic_energy_eV": 2.53, "potential_energy_eV": {"r²SCAN": 12.98, "r²SCAN+rVV10": 12.94, "PBEsol": 12.9, "RPBE": 14.06}, "the_methods'_spread": "1.16 eV, which is 5% of the impact's energy"}, "afterwards": {"about": "The slab was relaxed in r²SCAN to forces of 0.06 eV/Å, which can leave a few tenths of an eV of strain. The lasting energy is that of this slab, and of each atom or group that was taken out, relaxed and at rest, over the untouched slab's and the free projectile's. The other methods' are single points on r²SCAN's structures. One k-point couples the damage to its periodic images, so each method's value includes +0.95 eV, by which a shifted 2×2 mesh changes r²SCAN's on the same structures.", "methods_on_its_sign": "they agree", "starting_places_with_no_like_atom_within_1_Å": "1 Si", "the_furthest_moves_of_over_1_Å": ["Si from -0.09 -0.03 -0.01 to 0.78 -0.87 -4.27", "Si from 2.19 -2.32 -5.55 to 3.60 -3.71 -6.79", "Si from 0.79 -0.92 -4.31 to 2.17 -2.26 -5.50"]}, "starting_structure": {"about": "36 atoms at and beneath the first contact, relaxed in r²SCAN. All places are in Cartesian Å, with x and y from the aim, and z from the host's top. The line of flight crosses x = y = 0 at z = -0.01.", "cell": [[10.872, 10.872, 0.0], [-10.872, 10.872, 0.0], [0.0, 0.0, 25.9]], "r²SCAN_gap_on_these_k-points_eV": 0.43, "atoms": ["Si 4.44 0.87 0.00", "Si -1.00 -4.56 0.00", "Si -1.00 6.31 0.00", "Si -6.43 0.87 0.00", "Si -0.09 -0.03 -0.01", "Si -3.97 3.84 -0.70", "Si 1.47 -1.60 -0.71", "Si 2.88 2.43 -0.71", "Si -2.56 -3.00 -0.71", "Si 0.66 -3.66 -1.43", "Si -4.78 1.78 -1.43", "Si 6.10 1.78 -1.43", "Si 3.53 -0.79 -1.44", "Si -1.91 4.65 -1.43", "Si 0.82 1.62 -1.45", "Si -1.75 -0.95 -1.45", "Si 3.69 4.49 -1.45", "Si -4.62 -3.81 -1.45", "Si -0.55 3.14 -2.67", "Si -3.26 0.42 -2.67", "Si 4.89 -2.30 -2.68", "Si 2.17 -5.02 -2.67", "Si 2.18 0.41 -2.98", "Si -0.54 -2.30 -2.98", "Si 4.90 3.13 -2.98", "Si -1.93 1.80 -4.08", "Si 0.84 4.47 -4.08", "Si -4.60 -0.96 -4.08", "Si 3.51 -3.64 -4.08", "Si 0.79 -0.92 -4.31", "Si 3.55 1.75 -4.31", "Si -1.88 -3.68 -4.31", "Si -0.60 0.47 -5.55", "Si 2.19 -2.32 -5.55", "Si 2.16 3.15 -5.55", "Si -3.28 -2.28 -5.55"]}, "notes_on_the_results": {"doubts": ["The F that was too slow to get away was taken out all the same, so the slab afterwards lacks it."]}, "run_times": ["r²SCAN relaxation in VASP (176 atoms): 1,310 s on 32 vCPUs (Intel Xeon).", "single points of a free atom or molecule in VASP, in several spin states (r²SCAN) (1 atoms): 80 s on 16 vCPUs (AMD EPYC).", "a leg of a r²SCAN trajectory in VASP, 6 runs (177 atoms): 6,103 to 7,865 s each on 32 vCPUs (AMD EPYC, Intel Xeon).", "r²SCAN relaxation in VASP, after an impact (176 atoms): 7,477 s on 32 vCPUs (AMD EPYC).", "single points in VASP (r²SCAN, r²SCAN+rVV10, PBEsol, RPBE), 3 runs (176 to 177 atoms): 286 to 778 s each on 32 vCPUs (AMD EPYC).", "single points of a free atom or molecule in VASP, in several spin states (r²SCAN, r²SCAN+rVV10, PBEsol, RPBE) (1 atoms): 267 s on 16 vCPUs (AMD EPYC).", "single point in VASP (r²SCAN), 2 runs (176 atoms): 445 to 540 s each on 32 vCPUs (Intel Xeon).", "r²SCAN single point in VASP, with Bader's charges by critic2 (176 atoms): 283 s on 32 vCPUs (AMD EPYC)."]}